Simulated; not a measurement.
{"formula": "V4WS8", "space_group": "P6_3/mmc", "property": "Bader charges", "method": {"name": "r²SCAN, with Bader's analysis of the density", "program": "our DFT code", "known_error": "In our tests on over 100 crystals, our DFT code's and VASP's mean charges of an element differed by 0.01 e in the median, and by about 0.3 e at most, in perchlorates, where our DFT code's match a calculation with all the electrons."}, "notes": ["Sites are numbered by element in the order of the structure's list, and are given only where an element's atoms differ by 0.05 e or more.", "A Bader charge is not an oxidation state: in a salt it's usually smaller, and in an alloy it also counts how the atoms share the space.", "Our own script averages the atoms' charges, and gives any maximum of the density on a bond between two like atoms of a non-metal or metalloid to those atoms.", "Electrons between the atoms, as in an electride, count as an atom's unless the density has a maximum there.", "The values leave out spin–orbit coupling.", "The remaining notes are on the crystal's structure and ground state.", "The magnetic orders were compared without spin–orbit coupling, which is strong on W, and can change which is lowest.", "r²SCAN can give a metal moments that are too large, or that the real one lacks, and can choose the wrong order."], "caution": "The crystal's structure or ground state is in some doubt; see the notes after the results.", "structure": {"cell": {"a": 6.439, "c": 11.948}, "sites": [["W", "2a", 0, 0, 0], ["V", "2b", 0, 0, 0.25], ["V", "6h", 0.4916, 0.9832, 0.25], ["S", "4f", "1/3", "2/3", 0.124], ["S", "12k", 0.167, 0.334, 0.6284]], "relaxed_in": "r²SCAN", "starting_structure": "a guess, made by putting other elements into a known structure and scaling its cell"}, "values": {"mean_charges_e": {"V": 1.4, "W": 1.6, "S": -0.9}, "charges_of_unlike_sites_e": {"S1": -0.82, "S2": -0.93}, "mean_basin_volumes_Å3": {"W": 13.7, "V": 9.3, "S": 20.4}}, "ground_state": {"method": "r²SCAN", "program": "our DFT code", "energy_above_hull_meV_per_atom": 164, "magnetic_order": "ferrimagnetic", "kind_of_order_is_decided_in_this_method": false}, "notes_on_the_results": {"notes": ["The remaining notes are on the crystal's structure and ground state.", "The magnetic order is undecided, since the lowest states are too close to rank with confidence.", "In its magnetic order, a distortion shifts atoms by up to 0.01 Å, which is averaged out in the structure that is given.", "The ground state's bands, in r²SCAN, touch or overlap only slightly, and that functional can close a real gap.", "Spin–orbit coupling takes the ground state's density of states at the Fermi level from 0.07 to 0.10 per eV per atom."]}, "run_times": {"this_property": ["Our DFT code, r²SCAN single point with Bader charges (26 atoms, 240 k-points, spin-polarised): 4.3 min on 16 vCPUs (AMD EPYC)."]}}